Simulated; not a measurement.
{"series": "Single impacts of Ne at 25 eV on a rearranged form of bare β-Si₃N₄(0001), along the normal", "what_changes": "the aim", "about": "These values are gathered from the members' own records, and the series may have further members that aren't given here. A pair of members is compared in the methods that have both. The methods disagree on it if two put it in opposite orders, each by more than any stated margin, and it's otherwise too close to tell if one is within that margin. Signs are counted likewise. A percentage is null where the mean size is within the margin. Agreement between methods doesn't show that they're right.", "quantities": [{"quantity": "the share of its energy that the projectile takes away, in %", "methods_and_checks": ["Each value is from one trajectory of a neutral atom into a slab at rest, by Born–Oppenheimer dynamics in VASP in the functional that is named. It hasn't been checked against measurements. The periodic cells are small, which can change what leaves and the damage. Such cells were tested against much larger ones with Ar, on a learned potential. Where either cell lost an atom off its top, both lost as many in about 70%. The counts of broken bonds differed by 28% of their mean. Bonds are judged by distance."], "members": [{"member": "a point 0.1 Å from the highest Si atom", "note": "In r²SCAN: The Ne is reflected, and keeps 4.89 eV (19.5% of its energy). Nothing else leaves within 191 fs. No bond is left broken or new.", "r²SCAN": 19.5}, {"member": "point 1 of an evenly scattered sequence", "note": "In r²SCAN: The Ne is reflected, and keeps 5.62 eV (22.5% of its energy). Nothing else leaves within 171 fs. No bond is left broken or new.", "r²SCAN": 22.5}]}, {"quantity": "the projectile's greatest depth beneath the host's highest atom, in Å", "methods_and_checks": ["Each value is from one trajectory of a neutral atom into a slab at rest, by Born–Oppenheimer dynamics in VASP in the functional that is named. It hasn't been checked against measurements."], "members": [{"member": "a point 0.1 Å from the highest Si atom", "r²SCAN": -0.34}, {"member": "point 1 of an evenly scattered sequence", "r²SCAN": 1.04}]}, {"quantity": "the greatest kinetic energy of any of the slab's atoms, in eV", "methods_and_checks": ["Each value is from one trajectory of a neutral atom into a slab at rest, by Born–Oppenheimer dynamics in VASP in the functional that is named. It hasn't been checked against measurements."], "members": [{"member": "a point 0.1 Å from the highest Si atom", "r²SCAN": 11.04}, {"member": "point 1 of an evenly scattered sequence", "r²SCAN": 6.03}]}, {"quantity": "the potential energy at the step with the greatest force on the projectile, in eV", "methods_and_checks": ["Single points in VASP on structures from one r²SCAN trajectory for each member, counted from the slab at rest and the projectile far away. All the methods share those structures, and what an impact leaves is partly chance, so their agreement doesn't make a jump between members a trend. No such energy has been checked against a measurement."], "members": [{"member": "a point 0.1 Å from the highest Si atom", "r²SCAN": 16.62, "r²SCAN+rVV10": 16.54, "PBEsol": 16.63, "RPBE": 17.75}, {"member": "point 1 of an evenly scattered sequence", "r²SCAN": 15.2, "r²SCAN+rVV10": 15.09, "PBEsol": 15.0, "RPBE": 16.16}], "agreement": {"margin": 0.2, "all methods": {"on_each_member's_sign": {"agree": 2, "disagree": 0}, "on_each_pair's_order": {"agree": 1, "disagree": 0}}, "r²SCAN+rVV10 against r²SCAN": {"on_each_member's_sign": {"agree": 2, "disagree": 0}, "on_each_pair's_order": {"agree": 1, "disagree": 0}, "mean_difference": -0.095, "mean_absolute_difference_as_percent_of_the_mean_size": 0.6, "mean_absolute_difference_in_changes_between_members_as_percent_of_their_mean_size": 2.1}, "PBEsol against r²SCAN": {"on_each_member's_sign": {"agree": 2, "disagree": 0}, "on_each_pair's_order": {"agree": 1, "disagree": 0}, "mean_difference": -0.095, "mean_absolute_difference_as_percent_of_the_mean_size": 0.7, "mean_absolute_difference_in_changes_between_members_as_percent_of_their_mean_size": 14.8}, "RPBE against r²SCAN": {"on_each_member's_sign": {"agree": 2, "disagree": 0}, "on_each_pair's_order": {"agree": 1, "disagree": 0}, "mean_difference": 1.04, "mean_absolute_difference_as_percent_of_the_mean_size": 6.6, "mean_absolute_difference_in_changes_between_members_as_percent_of_their_mean_size": 12.0}}}]}